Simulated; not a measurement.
{"material": "amorphous Al₇₀Si₂₄Ti₆ oxide", "family": "silicate, aluminate and oxynitride glasses", "design": {"Al": 70, "Mg": 0, "Sr": 0, "La": 0, "Y": 0, "Sc": 0, "Ta": 0, "Ti": 6, "nitrogen": 0}, "nominal_atomic_percent": {"Al": 26.41, "Si": 9.06, "Ti": 2.26, "O": 62.26}, "method": "One small cell of this glass, which a learned potential quenched from the melt. r²SCAN in the DFT code relaxed the atoms without spin, in a cell whose volume the potential had set, and HSE06 was run on the result. A gap lies between a cell's highest filled and lowest empty levels at Γ, so tail and defect states count. The formation energy is from the elements' crystals and O₂ and N₂ molecules, with no correction. The quench is many orders of magnitude faster than any real melt's, and the glass has no hydrogen or pores, so a deposited film may be denser or lighter. This composition may crystallise or unmix when it is really melted.", "check_against_measurements": "None of these values has been checked against measurements.", "atoms_in_the_cell": {"Al": 20, "O": 48, "Si": 7, "Ti": 2}, "shows_crystalline_order": false, "formation_energy_ev_per_atom": -3.04, "r2scan_gap_ev": 2.74, "hse06_gap_ev": 4.071, "relaxation": {"converged": true, "steps": 10, "energy_change_ev": -0.097, "largest_force_left_ev_per_angstrom": 0.064}, "structure_from_the_learned_potential": {"cubic_cell_side_angstrom": 9.861, "positions_angstrom": {"Al": [[1.189, 8.467, 3.171], [1.866, 4.474, 3.975], [9.571, 4.743, 5.983], [5.68, 9.56, 2.296], [1.516, 0.118, 8.376], [9.088, 2.792, 3.011], [2.226, 2.44, 6.142], [6.114, 1.684, 9.648], [3.276, 7.306, 8.072], [4.484, 0.222, 7.27], [4.511, 5.459, 2.771], [9.51, 7.326, 7.944], [7.151, 5.236, 4.051], [5.107, 2.387, 2.67], [8.724, 2.289, 9.724], [2.433, 6.0, 1.13], [7.249, 9.765, 7.733], [6.864, 4.401, 1.24], [4.228, 5.033, 5.792], [6.792, 0.744, 4.934]], "O": [[2.262, 7.872, 4.386], [2.979, 3.885, 5.201], [7.063, 9.392, 3.488], [2.315, 6.305, 9.186], [4.234, 9.767, 3.242], [5.806, 1.26, 1.492], [3.277, 2.202, 2.477], [0.514, 8.778, 9.229], [9.557, 6.494, 9.648], [6.596, 5.911, 0.506], [7.867, 4.111, 2.737], [3.059, 9.117, 7.854], [8.006, 1.023, 6.385], [1.3, 7.413, 1.662], [7.41, 6.787, 3.321], [3.686, 1.819, 7.096], [1.794, 1.362, 9.684], [7.218, 3.122, 0.174], [8.732, 8.415, 1.565], [5.978, 2.045, 4.125], [5.802, 9.737, 6.143], [1.657, 0.196, 2.586], [9.011, 1.583, 4.312], [4.893, 4.251, 7.163], [4.207, 6.445, 1.311], [2.782, 5.41, 2.872], [0.995, 5.651, 5.043], [4.673, 2.758, 9.367], [3.232, 6.476, 6.388], [0.383, 3.082, 5.977], [9.506, 8.351, 3.964], [0.805, 0.933, 6.899], [5.293, 5.428, 4.384], [5.327, 4.055, 2.118], [8.091, 8.253, 7.654], [1.794, 4.254, 0.729], [5.842, 8.373, 1.112], [1.028, 7.722, 6.834], [5.636, 0.352, 8.56], [0.862, 3.388, 3.14], [2.452, 1.257, 4.86], [7.878, 0.959, 9.069], [8.009, 4.734, 5.403], [2.411, 3.7, 7.86], [9.521, 2.089, 1.424], [9.79, 3.328, 8.867], [9.822, 5.551, 7.471], [4.874, 7.213, 8.727]], "Si": [[0.046, 7.815, 0.617], [9.485, 1.563, 5.896], [2.922, 0.821, 3.41], [4.017, 3.209, 8.003], [5.466, 7.032, 0.34], [1.801, 7.018, 5.635], [8.168, 8.175, 3.118]], "Ti": [[1.045, 4.689, 8.812], [1.602, 2.398, 1.268]]}}, "structure_relaxed_by_dft": {"cubic_cell_side_angstrom": 9.861, "positions_angstrom": {"Al": [[1.161, 8.462, 3.185], [1.862, 4.482, 3.985], [9.562, 4.729, 5.977], [5.677, 9.557, 2.289], [1.516, 0.127, 8.382], [9.11, 2.8, 3.017], [2.248, 2.435, 6.125], [6.116, 1.68, 9.653], [3.279, 7.303, 8.091], [4.485, 0.222, 7.267], [4.511, 5.464, 2.769], [9.451, 7.29, 7.925], [7.16, 5.228, 4.048], [5.109, 2.396, 2.67], [8.731, 2.253, 9.739], [2.433, 6.009, 1.125], [7.243, 9.755, 7.729], [6.876, 4.404, 1.226], [4.237, 5.045, 5.798], [6.744, 0.732, 4.94]], "O": [[2.25, 7.877, 4.397], [2.994, 3.89, 5.19], [7.054, 9.391, 3.489], [2.314, 6.31, 9.192], [4.238, 9.74, 3.246], [5.812, 1.266, 1.503], [3.279, 2.175, 2.479], [0.531, 8.84, 9.289], [9.513, 6.528, 9.619], [6.618, 5.922, 0.504], [7.872, 4.104, 2.728], [3.054, 9.12, 7.855], [7.993, 1.027, 6.367], [1.268, 7.388, 1.674], [7.412, 6.775, 3.309], [3.704, 1.836, 7.091], [1.83, 1.395, 9.688], [7.236, 3.114, 0.168], [8.734, 8.421, 1.573], [5.941, 2.043, 4.14], [5.789, 9.715, 6.145], [1.655, 0.182, 2.6], [9.041, 1.588, 4.302], [4.903, 4.273, 7.17], [4.215, 6.461, 1.314], [2.78, 5.411, 2.873], [0.972, 5.659, 5.038], [4.68, 2.777, 9.37], [3.203, 6.473, 6.402], [0.406, 3.078, 5.967], [9.486, 8.336, 3.992], [0.797, 0.935, 6.903], [5.295, 5.433, 4.379], [5.333, 4.063, 2.113], [8.059, 8.239, 7.643], [1.798, 4.265, 0.714], [5.879, 8.382, 1.093], [0.974, 7.733, 6.833], [5.635, 0.371, 8.553], [0.874, 3.411, 3.126], [2.481, 1.24, 4.861], [7.884, 0.931, 9.08], [8.0, 4.702, 5.403], [2.425, 3.717, 7.842], [9.56, 2.083, 1.432], [9.811, 3.303, 8.895], [9.828, 5.522, 7.471], [4.884, 7.227, 8.723]], "Si": [[0.035, 7.831, 0.611], [9.477, 1.565, 5.888], [2.924, 0.794, 3.405], [4.029, 3.216, 8.006], [5.482, 7.036, 0.336], [1.774, 7.028, 5.649], [8.157, 8.179, 3.114]], "Ti": [[1.056, 4.662, 8.779], [1.619, 2.42, 1.266]]}}, "run_times": ["a learned potential's quench at 7 K/ps in LAMMPS, 4 melts to a run, 4 runs (400 to 403 atoms): 4,121 to 5,022 s each on 4 vCPUs (AMD EPYC).", "a learned potential's quench of 6 small cells in LAMMPS (82 atoms): 229 s on 4 vCPUs (AMD EPYC).", "r²SCAN relaxation, 6 runs (77 to 82 atoms): 17 to 44 s each on 16 vCPUs (AMD EPYC, Intel Xeon).", "r²SCAN single point, 6 runs (77 to 82 atoms): 5 to 7 s each on 16 vCPUs (AMD EPYC).", "HSE06 single point, 6 runs (77 to 82 atoms): 12 to 38 s each on 16 vCPUs (AMD EPYC, Intel Xeon)."]}